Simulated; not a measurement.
{"material": "I4/mmm Ca₂ZnN₂(001) on Fm-3m YN(100)", "family": "junctions of semiconductors and insulators", "design": {"substrate": "YN", "film": "Ca2ZnN2", "fit": 1}, "method": "One abrupt interface between two stoichiometric slabs in vacuum, at 0 K, with the film strained to the substrate. Indices are on the axes of each space group's standard setting. Each crystal was relaxed beforehand in r²SCAN+rVV10 in VASP. The learned potential PET-MAD ranked its faces and endings, and with D3 chose the arrangement, and but for magnetic metals and some other magnets set the film's thinning and inner displacements and each slab's far face, which DFT holds as they are. r²SCAN+rVV10 in our DFT code (PAW, 480 eV, dipole correction) relaxed up to 6 Å on each side of the interface, and the same atoms of each slab alone, for up to three pairs of endings. The values are those of the pair with the highest work of separation less the cost of its two cuts, which is the potential's less what the bare slabs gain in DFT. Band edges are those of the unstrained bulk crystals in HSE06, plus any spin–orbit shift from r²SCAN in VASP, lined up by the atoms' potentials in each slab's middle, and followed to the interface along any field there.", "check_against_measurements": {"summary": "The valence offsets were compared with published measurements on 103 pairs, whatever face was measured, and the conduction offsets on 40, many of them derived from measured gaps. They were 0.91 and 0.93 eV off (root mean square). Half of the valence offsets were within 0.38 eV, but 19 missed by over 1 eV, and the worst by 3.9 eV. Sorted afterwards, those with a face that is said to be made neutral by a partly filled plane, or with a warning of a field, did no better than predicting no change, and those with a gap of over 6 eV were about 1.2 eV off. The work and the dipole are unchecked. About a fifth of the library was added after this comparison: most of its magnets, ordered alloys and semimetals, every crystal of over 24 atoms, and those with Pr, Nd or a noble gas.", "properties": {"valence offset": {"bar": "missed, with a mean error in a change of 0.92 eV, against a bar of 0.35 and 1.76 for predicting no change", "least_change_taken_as_resolved": "0.95 eV"}, "conduction offset": {"bar": "missed, with a mean error in a change of 0.70 eV, against a bar of 0.35 and 1.42 for predicting no change", "least_change_taken_as_resolved": "0.95 eV"}}}, "known_limit": "Our DFT code often warns that a k-mesh, which is shifted off Γ, lacks the crystal's symmetry. For 107 bulk crystals with that warning, the HSE06 gaps were within 0.1 eV of VASP's. Its effect on the slabs is untested.", "warnings": ["Nothing tests how far the two crystals would react in time, or whether this interface could be grown. Other faces, endings or oxygen contents can give very different values."], "substrate": {"formula": "YN", "space_group": "Fm-3m", "lattice_lengths_A": [4.887, 4.887, 4.887], "face": "(100)", "cells_in_the_ending": 1, "outer_planes_before_relaxing": "YN, YN at 2.4 Å", "on_the_relaxed_bare_face": "each element's outermost atom lies at a depth of 0.0 Å for Y and 0.0 Å for N", "hse06_gap_eV": 1.06, "r2scan_rvv10_gap_without_spin_orbit_coupling_eV": 0.55, "spin_orbit_coupling_included": true, "bare_ionisation_energy_eV": 3.98, "bare_electron_affinity_eV": 2.92}, "film": {"formula": "Ca2ZnN2", "space_group": "I4/mmm", "lattice_lengths_A": [3.563, 3.563, 12.53], "face": "(001)", "cells_in_the_ending": 1, "outer_planes_before_relaxing": "CaN, Zn at 2.0 Å", "on_the_relaxed_bare_face": "each element's outermost atom lies at a depth of 0.0 Å for Ca, 0.3 Å for N and 2.1 Å for Zn", "note": "The lattice lengths are the unstrained crystal's, and the bare levels the strained film's.", "hse06_gap_eV": 1.6, "r2scan_rvv10_gap_without_spin_orbit_coupling_eV": 0.94, "spin_orbit_coupling_included": true, "bare_ionisation_energy_eV": 2.14, "bare_electron_affinity_eV": 0.54}, "fit": "1 cell of Ca₂ZnN₂(001) on 1 of YN(100), with [100] along [011], in 11.9 Å² and 40 atoms; the film is strained by −3.0% and −3.0% in the plane and +1.2% along its normal", "values": {"valence_offset_eV": -0.03, "conduction_offset_eV": 0.5, "work_of_separation_J_per_m2": 2.2, "shortest_distance_across_A": 2.39, "interface_dipole_eV": -1.87, "alignment": "between types I and II, as the two valence edges are nearly level"}, "standard_errors": {}, "definitions": {"valence_offset_eV": "The film's valence edge less the substrate's.", "conduction_offset_eV": "The film's conduction edge less the substrate's.", "work_of_separation_J_per_m2": "The energy to part the interface into two relaxed slabs, with the film still strained.", "shortest_distance_across_A": "The shortest distance between an atom of the substrate and one of the film.", "interface_dipole_eV": "How far joining raises the film's levels against the substrate's, from where a common vacuum level puts them."}, "search": ["the learned potential PET-MAD, with D3's dispersion, relaxed 32 placings, and has a work of separation of 2.33 J/m² for this one", "YN ends, before relaxing and in one cell of its face, in YN, YN at 2.4 Å", "Ca₂ZnN₂ ends, before relaxing and in one cell of its face, in CaN, Zn at 2.0 Å"], "other_endings": [], "bonding": "shortest distance across 2.39 Å (Ca–N, the film's atom first); contacts within 1.17 times their covalent radii and 0.7 Å of both atoms' shortest: Ca–N 8.4 per nm² at 2.39 Å, N–Y 8.4 per nm² at 2.52 Å", "structure": {"cell_A": [[3.455, 0.0, 0.0], [0.0, 3.455, 0.0], [0.0, 0.0, 60.48]], "symbols": "Y N Y N Y N Y N Y N Y N Y N Y N Y N Y N Ca N Zn N Ca Ca N Zn N Ca Ca N Zn N Ca Ca N Zn N Ca", "substrate_atoms": 20, "positions_from_the_learned_potential_A": [[1.73, 1.73, 6.6], [3.45, 3.45, 6.64], [0.0, 0.0, 8.98], [1.72, 1.73, 8.96], [1.73, 1.73, 11.43], [3.46, -0.0, 11.43], [3.46, 3.46, 13.88], [1.73, 1.73, 13.88], [1.73, 1.73, 16.32], [-0.0, 3.46, 16.32], [0.0, 0.0, 18.76], [1.73, 1.73, 18.76], [1.73, 1.73, 21.21], [3.46, -0.0, 21.21], [0.0, 0.0, 23.65], [1.73, 1.73, 23.65], [1.73, 1.73, 26.12], [3.45, 0.0, 26.08], [0.0, 3.45, 28.57], [1.72, 1.73, 28.48], [0.0, 3.45, 53.88], [1.73, 1.72, 53.6], [1.73, 1.72, 51.77], [1.73, 1.72, 49.95], [0.01, 3.45, 49.73], [1.73, 1.72, 47.53], [0.01, 3.45, 47.3], [0.01, 3.45, 45.47], [0.01, 3.45, 43.65], [1.73, 1.72, 43.41], [0.01, 3.45, 41.19], [1.73, 1.72, 40.96], [1.73, 1.72, 39.13], [1.73, 1.72, 37.3], [0.01, 3.45, 37.07], [1.73, 1.72, 34.89], [0.01, 3.45, 34.63], [0.0, 3.45, 32.82], [3.46, 0.0, 30.99], [1.73, 1.73, 30.89]], "relaxed_positions_A": [[1.73, 1.73, 6.6], [3.45, 3.45, 6.64], [0.0, 0.0, 8.98], [1.72, 1.73, 8.96], [1.73, 1.73, 11.43], [3.46, 0.0, 11.43], [3.46, 3.46, 13.88], [1.73, 1.73, 13.88], [1.73, 1.73, 16.32], [0.0, 3.46, 16.32], [0.0, 0.0, 18.76], [1.73, 1.73, 18.76], [1.73, 1.73, 21.21], [3.46, 0.0, 21.21], [0.0, 0.0, 23.65], [1.73, 1.73, 23.65], [1.73, 1.73, 26.09], [3.45, 0.0, 26.1], [0.0, 3.45, 28.52], [1.73, 1.73, 28.49], [0.0, 3.45, 53.93], [1.73, 1.73, 53.65], [1.73, 1.73, 51.82], [1.73, 1.72, 50.0], [0.0, 3.45, 49.78], [1.73, 1.72, 47.59], [0.0, 3.45, 47.35], [0.0, 3.45, 45.53], [0.0, 3.45, 43.7], [1.73, 1.72, 43.46], [0.0, 3.45, 41.24], [1.73, 1.72, 41.01], [1.73, 1.72, 39.18], [1.73, 1.72, 37.36], [0.0, 3.45, 37.12], [1.73, 1.72, 34.92], [0.0, 3.45, 34.69], [0.0, 3.45, 32.87], [3.46, -0.0, 31.04], [1.73, 1.73, 30.88]], "largest_force_eV_per_A": 0.017}, "notes_on_the_results": {"warnings": ["In the slab of Ca₂ZnN₂, the elements' potentials have shifted from the bulk's by amounts that differ by 0.36 eV, and their mean places its edges."]}, "run_times": ["structure search with the learned potential PET-MAD and D3 (40 atoms): 47 s on 16 vCPUs (AMD EPYC).", "r²SCAN+rVV10 potentials and edges of a bulk crystal in our DFT code, 2 runs (2 to 5 atoms): 4 to 7 s each on 16 vCPUs (AMD EPYC, Intel Xeon).", "HSE06 band edges of a bulk crystal in our DFT code, 2 runs (2 to 5 atoms): 5 to 6 s each on 16 vCPUs (AMD EPYC).", "r²SCAN+rVV10 relaxation of a slab in our DFT code (40 atoms): 329 s on 16 vCPUs (Intel Xeon).", "r²SCAN+rVV10 single point of a slab in our DFT code, 3 runs (20 to 40 atoms): 7 to 77 s each on 16 vCPUs (AMD EPYC, Intel Xeon).", "r²SCAN+rVV10 relaxation of a slab in our DFT code, 2 runs (20 atoms): 14 to 37 s each on 16 vCPUs (AMD EPYC, Intel Xeon)."]}